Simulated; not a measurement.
{"reaction": "Ru(acac)2(CO)2 + HCOOH → Ru(HCOO)(acac)(CO)2 + Hacac", "what": "Protolysis in the gas: the HCOO of HCOOH takes the place of acac on Ru, and that leaves with its H.", "abbreviations": {"Hacac": "acetylacetone (enol), C5H8O2", "acac": "acetylacetonate, C5H7O2", "HCOO": "formate"}, "about": "One reaction of two uncharged molecules in the gas. The first is a precursor for atomic layer or chemical vapour deposition, a fragment of one or the product of its earlier exchanges, and the other a co-reactant, etchant, by-product or radical that it may meet. Such reactions run where doses overlap, and are only analogues of those on a surface. The reaction was listed by rule, so the same pair may react faster in another way, and its molecules may never have been made. Each is taken as a monomer, though some, such as BH3 and many of Al's, dimerise. Formulas show which atoms are joined, and no multiple bonds.", "method": {"program": "PySCF 2.15.1, in Gaussian basis sets with density fitting. Elements beyond Kr have scalar-relativistic core potentials, and lighter ones no relativity.", "search": "The learned potential OrbMol-v2 searched each molecule's shapes, conformers and spins. It sought the path from random guesses with the bonds half made, and by drawing the free molecules together, and followed each saddle down on both sides. Isomers of one complex are taken to interconvert freely.", "structures": "The lowest few forms of each molecule and the lowest path's saddles were relaxed in ωB97X-D3(BJ), in def2-TZVP with def2-SVP on C and H. So were that path's intermediates, and the reactants' complex and the deepest one where the potential binds them by over 34 kJ/mol, in one whole spin. That functional also gave the harmonic vibrations (by finite differences), the dipoles, the Mayer bond orders and the Hirshfeld charges, whose free atoms are spherical, spin-restricted Hartree–Fock ones.", "energies": "Single points on those structures in def2-TZVPD, with no counterpoise correction. ωB97M-V is the main method, and each molecule has the spin that is lowest in it. Open shells are unrestricted, and so is a singlet saddle, pair's complex or molecule with a partly filled d shell, where ωB97X-D3(BJ) finds that lower. Those states were tested for stability only in that functional, from which the others start. The d⁰ molecules of Cr, Ru and Os were tested too, unless a doubt says otherwise, but are taken as open shells only where all four functionals prefer that by 8 kJ/mol or more, since exact exchange favours it. Other singlet molecules are restricted and untested. r²SCAN has no exact exchange, and usually puts barriers too low. Spin–orbit coupling is left out, but for the levels of free O, OH and halogen atoms, which are from separate first-order PBE0 runs in our DFT code.", "thermal_terms": "Ideal gases at 1 bar, of rigid rotors with unscaled harmonic vibrations, each in one conformer. The entropy of modes under about 100 cm⁻¹ is damped by Grimme's formula. All the methods share these terms."}, "known_errors": ["Against measurements on small molecules, ωB97M-V missed three of our five marks. Its reaction enthalpies are off by 7 kJ/mol on average (8%) in 27 cases with no transition metal, which passed, and by 20 (24%) in 14 with one, which missed. Its 16 rates of abstraction are off threefold on average, which passed. Its 12 other rates are off twentyfold, and their changes between like cases by 106%, which missed. The worst are its only two of transition metals: Ti(NMe2)4 with NH3 is ten million times too slow, for no known reason, and Fe(CO)4 with H2, which changes spin, 20,000 times too fast. Its 20 activation energies are off by 7 kJ/mol (42%), which missed. In that order CCSD(T), which lacks that Ti case, is off by 6%, 16%, elevenfold, eightfold and 21%. Four more cases have no calculated rate. Nearly all the rates are of silanes and germanes, and none is of Mo, W, Ru, Rh or Ir, nor of an exchange between centres, a silylation, an addition to an oxo or a transfer of O.", "In 47 random cases with a rate, most of them small, a separate search from other random starts gave one over ten times higher in 1 (2%), by 300,000 times, and over ten times lower in 2.", "DFT refines only the potential's lowest saddle for a stage, unless that fails. "], "molecules": {"Ru(acac)2(CO)2": {"spin": "singlet", "reacting_bonds": ["Ru–O 2.05 Å, order 0.52; summed over that group's 2 donor atoms, 0.96"], "charges_e": ["Ru +0.45"], "dipole_D": 2.99, "symmetry_number": 2}, "HCOOH": {"spin": "singlet", "reacting_bonds": ["H–O 0.97 Å, order 0.95"], "dipole_D": 1.52, "symmetry_number": 1}, "Ru(HCOO)(acac)(CO)2": {"spin": "singlet", "reacting_bonds": ["Ru–O 2.10 Å, order 0.53; summed over that group's 2 donor atoms, 0.95"], "charges_e": ["Ru +0.46"], "dipole_D": 2.89, "symmetry_number": 1}, "Hacac": {"spin": "singlet", "reacting_bonds": ["H–O 1.01 Å, order 0.86"], "dipole_D": 3.23, "symmetry_number": 1}}, "reaction_enthalpy_at_298_K_kJ_mol": {"ωB97M-V": 34.9, "PW6B95-D3(BJ)": 32.8, "PBE0-D3(BJ)": 33.7, "r²SCAN-D4": 33.7, "range": "2.1 kJ/mol, 6% of their mean size", "signs": "agree"}, "of_which_zero_point_kJ_mol": 0.5, "reaction_entropy_at_298_K_J_mol_K": 21.2, "ωB97M-V_reaction_free_energy_at_1_bar_kJ_mol": {"100 °C": 26.4, "200 °C": 23.4, "300 °C": 20.4, "400 °C": 17.2}, "paths": [{"whole_spin": "singlet", "tries": 320, "path": "The lowest found, which DFT didn't confirm whole, so it has no rate. A lower one may exist.", "stages": [{"no_saddle_in_DFT": "The potential has one between the reactants' complex and the products' complex. DFT converged no saddle from it.", "electronic_energy_of_the_potentials_saddle_over_the_free_reactants_kJ_mol": {"ωB97M-V": 16.1, "PW6B95-D3(BJ)": 20.9, "PBE0-D3(BJ)": 26.4, "r²SCAN-D4": 30.3, "range": "14.2 kJ/mol, 61% of their mean size", "signs": "agree"}}], "lowest_complexes_found": [{"what": "the reactants' complex", "enthalpy_over_the_free_reactants_at_298_K_kJ_mol": {"ωB97M-V": -49.7, "PW6B95-D3(BJ)": -44.5, "PBE0-D3(BJ)": -47.7, "r²SCAN-D4": -48.5, "range": "5.2 kJ/mol, 11% of their mean size", "signs": "agree"}, "entropy_at_298_K_J_mol_K": -169.2, "parting": ["Ru–O 2.05 Å, order 0.52; summed over that group's 2 donor atoms, 0.86", "H–O 1.00 Å, order 0.89"], "forming": ["Ru–O 4.06 Å, order 0.00", "H–O 1.72 Å, order 0.07"], "charge_on_the_first_reactants_atoms_e": 0.08}]}], "run_times": ["search over shapes, conformers and spins, with the learned potential OrbMol-v2 (33 atoms): 311 s on 16 vCPUs (AMD EPYC).", "ωB97X-D3(BJ) relaxations and vibrations, and single points in four functionals, in PySCF (33 atoms): 7,561 s on 32 vCPUs (AMD EPYC).", "search over shapes, conformers and spins, with the learned potential OrbMol-v2, 3 runs (5 to 23 atoms): 21 to 320 s each on 4 vCPUs (AMD EPYC).", "ωB97X-D3(BJ) relaxations and vibrations, and single points in four functionals, in PySCF (5 atoms): 63 s on 4 vCPUs (AMD EPYC).", "ωB97X-D3(BJ) relaxations and vibrations, and single points in four functionals, in PySCF (23 atoms): 3,240 s on 16 vCPUs (AMD EPYC).", "ωB97X-D3(BJ) relaxations and vibrations, and single points in four functionals, in PySCF (15 atoms): 399 s on 8 vCPUs (AMD EPYC).", "search for a reaction's path, with the learned potential OrbMol-v2, 3 runs (38 atoms): 2,884 to 4,273 s each on 16 vCPUs (AMD EPYC, Intel Xeon).", "ωB97X-D3(BJ) saddle search and vibrations, and single points in four functionals, in PySCF (38 atoms): 35,299 s on 32 vCPUs (AMD EPYC).", "ωB97X-D3(BJ) relaxation of a complex, its vibrations, and single points in four functionals, in PySCF (38 atoms): 16,999 s on 32 vCPUs (Intel Xeon)."]}